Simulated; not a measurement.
{"material": "amorphous Si₈₄Ta₁₆ oxide", "family": "silicate, aluminate and oxynitride glasses", "design": {"Al": 0, "Mg": 0, "Sr": 0, "La": 0, "Y": 0, "Sc": 0, "Ta": 16, "Ti": 0, "nitrogen": 0}, "nominal_atomic_percent": {"Si": 27.27, "Ta": 5.2, "O": 67.53}, "method": "One small cell of this glass, which a learned potential quenched from the melt. r²SCAN in the DFT code relaxed the atoms without spin, in a cell whose volume the potential had set, and HSE06 was run on the result. A gap lies between a cell's highest filled and lowest empty levels at Γ, so tail and defect states count. The formation energy is from the elements' crystals and O₂ and N₂ molecules, with no correction. The quench is many orders of magnitude faster than any real melt's, and the glass has no hydrogen or pores, so a deposited film may be denser or lighter. This composition may crystallise or unmix when it is really melted.", "check_against_measurements": "None of these values has been checked against measurements.", "atoms_in_the_cell": {"O": 54, "Si": 22, "Ta": 4}, "shows_crystalline_order": false, "formation_energy_ev_per_atom": -2.899, "r2scan_gap_ev": 4.28, "hse06_gap_ev": 5.421, "relaxation": {"converged": true, "steps": 5, "energy_change_ev": -0.139, "largest_force_left_ev_per_angstrom": 0.047}, "structure_from_the_learned_potential": {"cubic_cell_side_angstrom": 10.783, "positions_angstrom": {"O": [[4.464, 2.487, 2.179], [2.933, 4.704, 6.266], [9.91, 7.629, 8.575], [9.627, 2.155, 8.106], [7.759, 6.26, 7.721], [7.041, 0.84, 1.728], [8.824, 6.215, 1.976], [1.534, 7.838, 9.322], [0.895, 7.54, 6.611], [4.536, 4.449, 0.263], [1.995, 2.719, 3.202], [7.838, 0.919, 6.533], [9.096, 7.855, 6.134], [8.444, 3.478, 6.226], [7.746, 8.941, 8.237], [5.54, 9.947, 9.073], [10.105, 10.456, 5.436], [10.079, 2.5, 2.391], [5.835, 8.893, 2.658], [3.159, 2.178, 0.039], [7.369, 9.119, 0.098], [6.667, 6.57, 3.426], [6.913, 9.412, 5.029], [7.671, 0.512, 9.584], [8.058, 1.525, 3.919], [0.345, 4.834, 2.696], [1.956, 10.206, 5.44], [2.761, 5.705, 8.589], [4.298, 10.523, 6.686], [4.351, 6.311, 4.617], [10.255, 5.458, 6.229], [0.923, 3.851, 7.787], [10.538, 7.005, 4.082], [7.261, 4.094, 2.289], [4.154, 9.071, 4.574], [3.263, 0.287, 8.961], [8.663, 9.769, 3.053], [5.882, 7.402, 6.445], [0.914, 1.407, 6.715], [8.266, 2.595, 0.244], [3.685, 8.403, 8.224], [0.536, 9.802, 7.72], [3.277, 2.999, 8.34], [1.132, 1.741, 9.303], [3.763, 0.992, 4.312], [8.936, 4.924, 4.125], [4.294, 3.596, 4.45], [7.177, 2.752, 8.46], [5.567, 4.861, 6.49], [6.401, 6.135, 0.766], [5.724, 2.173, 10.574], [10.764, 3.26, 4.818], [3.954, 6.98, 10.493], [5.612, 5.888, 8.94]], "Si": [[3.031, 7.214, 9.154], [2.753, 1.773, 9.328], [8.557, 7.664, 7.677], [9.9, 5.822, 3.138], [7.094, 9.813, 9.41], [7.224, 5.76, 2.136], [4.187, 9.964, 8.206], [10.426, 6.987, 5.718], [2.483, 4.335, 7.761], [0.556, 8.217, 8.083], [0.679, 10.642, 6.315], [3.555, 10.423, 5.227], [3.59, 2.441, 3.559], [4.502, 2.86, 0.602], [5.163, 5.855, 10.513], [6.162, 6.087, 7.399], [7.2, 2.037, 9.923], [4.305, 4.905, 5.413], [0.421, 2.307, 7.97], [9.604, 4.229, 5.433], [0.468, 3.282, 3.252], [8.228, 2.295, 7.303]], "Ta": [[8.159, 2.431, 2.171], [7.219, 9.768, 1.888], [8.279, 10.697, 4.931], [5.624, 7.841, 4.535]]}}, "structure_relaxed_by_dft": {"cubic_cell_side_angstrom": 10.783, "positions_angstrom": {"O": [[4.46, 2.509, 2.168], [2.929, 4.663, 6.239], [9.912, 7.614, 8.576], [9.638, 2.173, 8.131], [7.762, 6.243, 7.722], [7.055, 0.843, 1.739], [8.809, 6.21, 1.964], [1.533, 7.804, 9.298], [0.879, 7.532, 6.586], [4.551, 4.422, 0.208], [2.004, 2.764, 3.219], [7.876, 0.933, 6.532], [9.091, 7.854, 6.142], [8.434, 3.487, 6.248], [7.751, 8.937, 8.202], [5.541, 9.949, 9.042], [10.115, 10.451, 5.437], [10.073, 2.547, 2.395], [5.887, 8.929, 2.703], [3.166, 2.143, 0.046], [7.354, 9.075, 0.068], [6.678, 6.591, 3.441], [6.936, 9.416, 5.063], [7.683, 0.488, 9.585], [8.057, 1.521, 3.92], [0.357, 4.866, 2.721], [1.958, 10.206, 5.436], [2.808, 5.698, 8.551], [4.29, 10.534, 6.678], [4.379, 6.325, 4.642], [10.226, 5.463, 6.201], [0.936, 3.848, 7.782], [10.477, 7.025, 4.064], [7.211, 4.095, 2.29], [4.155, 9.093, 4.573], [3.236, 0.265, 8.942], [8.628, 9.792, 3.063], [5.905, 7.418, 6.441], [0.918, 1.397, 6.737], [8.258, 2.573, 0.268], [3.688, 8.391, 8.212], [0.552, 9.783, 7.719], [3.268, 2.985, 8.352], [1.132, 1.745, 9.324], [3.752, 1.017, 4.316], [8.926, 4.887, 4.093], [4.326, 3.622, 4.426], [7.192, 2.738, 8.486], [5.552, 4.879, 6.52], [6.353, 6.158, 0.798], [5.731, 2.138, 10.571], [10.751, 3.25, 4.824], [3.922, 6.972, 10.503], [5.603, 5.943, 8.944]], "Si": [[3.032, 7.203, 9.145], [2.75, 1.754, 9.331], [8.564, 7.649, 7.68], [9.876, 5.822, 3.131], [7.093, 9.782, 9.4], [7.208, 5.768, 2.146], [4.179, 9.957, 8.193], [10.412, 6.99, 5.694], [2.5, 4.318, 7.751], [0.556, 8.195, 8.071], [0.685, 10.635, 6.327], [3.547, 10.447, 5.225], [3.602, 2.463, 3.554], [4.51, 2.841, 0.583], [5.141, 5.861, 10.515], [6.165, 6.107, 7.409], [7.211, 1.999, 9.941], [4.314, 4.902, 5.423], [0.434, 2.311, 7.989], [9.58, 4.218, 5.417], [0.478, 3.314, 3.268], [8.242, 2.299, 7.326]], "Ta": [[8.172, 2.452, 2.192], [7.242, 9.774, 1.856], [8.291, 10.687, 4.934], [5.61, 7.867, 4.549]]}}, "run_times": ["a learned potential's quench at 7 K/ps in LAMMPS, 4 melts to a run, 4 runs (397 to 401 atoms): 3,185 to 3,726 s each on 4 vCPUs (AMD EPYC).", "a learned potential's quench of 6 small cells in LAMMPS (80 atoms): 226 s on 4 vCPUs (AMD EPYC).", "r²SCAN relaxation, 6 runs (80 atoms): 30 to 103 s each on 16 vCPUs (Intel Xeon).", "r²SCAN single point, 6 runs (80 atoms): 4 to 10 s each on 16 vCPUs (AMD EPYC, Intel Xeon).", "HSE06 single point, 6 runs (80 atoms): 16 to 52 s each on 16 vCPUs (AMD EPYC, Intel Xeon)."]}